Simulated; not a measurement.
{"series": "Thermal ALD from WBr5 and SiH4", "what_changes": "the film or its face", "about": "These values are gathered from the members' own records, and the series may have further members that aren't given here. A pair of members is compared in the methods that have both. The methods disagree on it if two put it in opposite orders, each by more than any stated margin, and it's otherwise too close to tell if one is within that margin. Signs are counted likewise. A percentage is null where the mean size is within the margin. Agreement between methods doesn't show that they're right.", "quantities": [{"quantity": "the lowest temperature at which the film grows, limited or not, in K", "methods_and_checks": ["Our own mean-field simulations of thermal ALD on one face of the film, every 25 °C from 50 to 650 °C, with rate constants from plane-wave DFT: rev-vdW-DF2's structures and vibrations, and each functional's single points. Doses are 10 Pa of the precursor for 2 s and 100 Pa of each co-reactant for 10 s. optB88-vdW is close kin to rev-vdW-DF2, and RPBE has no dispersion, which can give a molecule a false barrier to landing. The model has only the film's own surface and buries free carbon only where a quantity says so, so it can miss the decomposition that ends a real window. It assumes that by-products never return, so that an uphill cycle can run, that a dose of Si or B limits itself, and that just one layer of a compound film can react in a cycle, and mixes freely. It also assumes that H and a co-reactant's own species don't crowd the precursor's, though in DFT's layers they do. Many windows rest on that, so a note gives rev-vdW-DF2's value with shared crowding where it differs. Each cycle has its own list of steps, whose choice can change a carbon-bearing precursor's growth hundreds of times, and decide whether there is any. A full layer can jam, since a step's products need their whole size in it, which can give a false lack of growth. Growth can be very sensitive to those sizes: making one residue 7% smaller cut one cycle's a hundredfold, and giving fragments that differ only in H their own sizes, in place of one, moved some onsets by over 200 K, in several functionals alike. Growth counts as the film's where it's near its composition, the precursor doesn't go on depositing with its residues, and no one foreign solid stays favoured, with over one atom a nm² of its foreign elements on the face, through all the doses (in unlimited growth, the precursor's) of the last cycle, or of most of the last ones where they swing. One usually is after some dose, so a real film may be impure. Growth doesn't count as self-limited where a longer dose of the precursor, or of a co-reactant with Al or Zn, was found to raise the deposit steeply, to several layers. All four functionals put every checked deposition from a halide, a carbonyl or RuO4 too far uphill, by about half of its enthalpy's mean size, so a lack of growth, or etching, may be false even where they agree. This model missed our pass mark against published processes (70% of each outcome right, and temperatures within 50 K, better than guessing their median and 75% in order). So did an earlier version, whose cases guided its changes. It ran at its own doses, on flat faces, and is fitted to no case, but wasn't built blind to any. Growth counted, self-limited or not, at any temperature that the paper tried, unless one foreign solid stayed favoured. The figures are rev-vdW-DF2's. Its new cases are too few for a pass. Of 6 processes that grew the metal, it grew it in 3, but all of those are just old cases with one more dose. In 6 that grew an oxide or a nitride, it grew no metal, but nothing else either. For 7 precursors, its temperatures of decomposition were a mean 219 K from the published ones (42% of the absolute temperature; +162 K with its sign), or 120 K (23%; +40 K) if their carbon can become graphite, against 85 K for guessing their median. Many of the published ones are only upper bounds, and one is disputed. On the old cases, which are no test of the changes, it grew the metal in 19 of the 24 that did (RPBE in 4, and rev-vdW-DF2 in 2 if every adsorbate crowds every other), and wrongly in 3 of the 11 that didn't. It was off by 78 K (16%; +58 K) in 18 lowest reported temperatures of growth, against 47 K for guessing, and by 267 K (50%; +255 K) in 8 of decomposition, or 126 K (24%; +37 K) with graphite, against 86 K. Temperatures outside 50 to 650 °C count as those ends, and without graphite 9 of the 15 precursors didn't decompose below 650 °C. Most of the processes that grew the metal burn the ligands of Ru, Rh or Ir, and none confirms the model's growth from a chloride, or of a silicide or an aluminide. The model also missed our pass mark on published processes for Co, Cu, Ni, Pt, W and four nitrides, with no silicide or aluminide among them. They were listed beforehand, but the model was then changed after runs on closely related cycles, and a few weren't calculated. In rev-vdW-DF2 it grew the metal in 13 of 15 that did (7 if every adsorbate crowds every other, and 4 in RPBE), though two of those were only a Cu precursor's own decomposition. The count stayed at 13 until more of nitrogen's steps were added, which made it 14, but that came after these results had been seen, so the gain is no test. It grew the metal in just 2 of 12 more that had been set aside as poorer tests. It grew a conducting nitride in 2 of 10 that did, and only from 450 °C. Of 28 that gave an oxide, another nitride or nothing, it wrongly grew the conductor in 11 (4 with that crowding), and nothing in 14. With O₂ or O₃ as the only co-reactant, all 12 processes of Co, Cu, Ni and W really gave oxides, but it gave the metal in 7. It was off by a mean 122 K (23% of the absolute temperature; +89 K with its sign) in 11 lowest reported temperatures of growth, most of all on the nitrides, against 79 K for guessing their median. In 11 temperatures of decomposition, many only bounds and none on Cu or Ni, it was off by 264 K (51%; +264 K), or 135 K (26%; +84 K) with graphite, against 66 K. Those figures count as 650 °C the 2 that didn't grow below that, and the 7 that didn't decompose (1 with graphite)."], "members": [{"member": "W(110)", "note": "Perhaps lower in RPBE. With shared crowding, none. The cycles already deposit from 323 K in rev-vdW-DF2 (solid WSi2), 373 K in r²SCAN+rVV10 (solid WSi2) and 323 K in optB88-vdW (solid WSi2), and only the favouring of that solid keeps this from counting. How much of it would form wasn't calculated. At 300 °C rev-vdW-DF2 favours solid WSi2 after SiH4, by 0.72 eV an atom. The model keeps such atoms on top, for another dose to remove, so a real film may be less pure, or that solid. WBr4 (which is assumed to be as volatile as WCl4) leaves as fast as its vapour pressure in the model allows at 150 to 175 °C in rev-vdW-DF2; 75 and 125 °C in r²SCAN+rVV10; 150 to 225 °C in optB88-vdW. That rate is an upper bound, and the pressure can be several powers of ten off, so any etching, onset or end of growth there is unsure. ", "rev-vdW-DF2": 448.0, "r²SCAN+rVV10": 498.0, "optB88-vdW": 423.0, "RPBE": 323.0}, {"member": "tetragonal WSi₂(112)", "note": "None up to 923 K in RPBE. With shared crowding, 923 K. Any metal from the precursor by itself grows at this compound face's rates, though it would soon cover the face, so such growth may be false. WBr4 (which is assumed to be as volatile as WCl4) leaves as fast as its vapour pressure in the model allows at 150 °C in rev-vdW-DF2; 200 °C in optB88-vdW. That rate is an upper bound, and the pressure can be several powers of ten off, so any etching, onset or end of growth there is unsure. Whether the film grows up to 400 °C in rev-vdW-DF2 is reversed if a metal atom can join or leave the film with one halogen, as at a kink. In rev-vdW-DF2 at 275 to 400 °C a dose converts or removes nearly all of the main solid in the one layer within reach, so with a deeper reach it might go on. Near or below the simulated amounts of Br* and Si*, DFT's layers rebuild the face or react, so their saturation is unsure, and a real face may go on reacting.", "rev-vdW-DF2": 548.0, "r²SCAN+rVV10": 623.0, "optB88-vdW": 573.0}], "agreement": {"margin": 25.0, "all methods but RPBE": {"on_each_member's_sign": {"agree": 2, "disagree": 0}, "on_each_pair's_order": {"agree": 1, "disagree": 0}}, "all methods": {"on_each_member's_sign": {"agree": 2, "disagree": 0}, "on_each_pair's_order": {"agree": 1, "disagree": 0}}, "r²SCAN+rVV10 against rev-vdW-DF2": {"on_each_member's_sign": {"agree": 2, "disagree": 0}, "on_each_pair's_order": {"agree": 1, "disagree": 0}, "mean_difference": 62.5, "mean_absolute_difference_as_percent_of_the_mean_size": 12.6, "mean_absolute_difference_in_changes_between_members_as_percent_of_their_mean_size": 25.0}, "optB88-vdW against rev-vdW-DF2": {"on_each_member's_sign": {"agree": 2, "disagree": 0}, "on_each_pair's_order": {"agree": 1, "disagree": 0}, "mean_difference": 0.0, "mean_absolute_difference_as_percent_of_the_mean_size": 5.0, "mean_absolute_difference_in_changes_between_members_as_percent_of_their_mean_size": 50.0}}}, {"quantity": "the lowest temperature at which the precursor by itself goes on depositing its metal, or a carbide, nitride, oxide or phosphide of it, in K", "methods_and_checks": ["Our own mean-field simulations of thermal ALD on one face of the film, every 25 °C from 50 to 650 °C, with rate constants from plane-wave DFT: rev-vdW-DF2's structures and vibrations, and each functional's single points. Doses are 10 Pa of the precursor for 2 s and 100 Pa of each co-reactant for 10 s. optB88-vdW is close kin to rev-vdW-DF2, and RPBE has no dispersion, which can give a molecule a false barrier to landing. The model has only the film's own surface and buries free carbon only where a quantity says so, so it can miss the decomposition that ends a real window. It assumes that by-products never return, so that an uphill cycle can run, that a dose of Si or B limits itself, and that just one layer of a compound film can react in a cycle, and mixes freely. It also assumes that H and a co-reactant's own species don't crowd the precursor's, though in DFT's layers they do. Many windows rest on that, so a note gives rev-vdW-DF2's value with shared crowding where it differs. Each cycle has its own list of steps, whose choice can change a carbon-bearing precursor's growth hundreds of times, and decide whether there is any. A full layer can jam, since a step's products need their whole size in it, which can give a false lack of growth. Growth can be very sensitive to those sizes: making one residue 7% smaller cut one cycle's a hundredfold, and giving fragments that differ only in H their own sizes, in place of one, moved some onsets by over 200 K, in several functionals alike. Growth counts as the film's where it's near its composition, the precursor doesn't go on depositing with its residues, and no one foreign solid stays favoured, with over one atom a nm² of its foreign elements on the face, through all the doses (in unlimited growth, the precursor's) of the last cycle, or of most of the last ones where they swing. One usually is after some dose, so a real film may be impure. Growth doesn't count as self-limited where a longer dose of the precursor, or of a co-reactant with Al or Zn, was found to raise the deposit steeply, to several layers. All four functionals put every checked deposition from a halide, a carbonyl or RuO4 too far uphill, by about half of its enthalpy's mean size, so a lack of growth, or etching, may be false even where they agree. This model missed our pass mark against published processes (70% of each outcome right, and temperatures within 50 K, better than guessing their median and 75% in order). So did an earlier version, whose cases guided its changes. It ran at its own doses, on flat faces, and is fitted to no case, but wasn't built blind to any. Growth counted, self-limited or not, at any temperature that the paper tried, unless one foreign solid stayed favoured. The figures are rev-vdW-DF2's. Its new cases are too few for a pass. Of 6 processes that grew the metal, it grew it in 3, but all of those are just old cases with one more dose. In 6 that grew an oxide or a nitride, it grew no metal, but nothing else either. For 7 precursors, its temperatures of decomposition were a mean 219 K from the published ones (42% of the absolute temperature; +162 K with its sign), or 120 K (23%; +40 K) if their carbon can become graphite, against 85 K for guessing their median. Many of the published ones are only upper bounds, and one is disputed. On the old cases, which are no test of the changes, it grew the metal in 19 of the 24 that did (RPBE in 4, and rev-vdW-DF2 in 2 if every adsorbate crowds every other), and wrongly in 3 of the 11 that didn't. It was off by 78 K (16%; +58 K) in 18 lowest reported temperatures of growth, against 47 K for guessing, and by 267 K (50%; +255 K) in 8 of decomposition, or 126 K (24%; +37 K) with graphite, against 86 K. Temperatures outside 50 to 650 °C count as those ends, and without graphite 9 of the 15 precursors didn't decompose below 650 °C. Most of the processes that grew the metal burn the ligands of Ru, Rh or Ir, and none confirms the model's growth from a chloride, or of a silicide or an aluminide. The model also missed our pass mark on published processes for Co, Cu, Ni, Pt, W and four nitrides, with no silicide or aluminide among them. They were listed beforehand, but the model was then changed after runs on closely related cycles, and a few weren't calculated. In rev-vdW-DF2 it grew the metal in 13 of 15 that did (7 if every adsorbate crowds every other, and 4 in RPBE), though two of those were only a Cu precursor's own decomposition. The count stayed at 13 until more of nitrogen's steps were added, which made it 14, but that came after these results had been seen, so the gain is no test. It grew the metal in just 2 of 12 more that had been set aside as poorer tests. It grew a conducting nitride in 2 of 10 that did, and only from 450 °C. Of 28 that gave an oxide, another nitride or nothing, it wrongly grew the conductor in 11 (4 with that crowding), and nothing in 14. With O₂ or O₃ as the only co-reactant, all 12 processes of Co, Cu, Ni and W really gave oxides, but it gave the metal in 7. It was off by a mean 122 K (23% of the absolute temperature; +89 K with its sign) in 11 lowest reported temperatures of growth, most of all on the nitrides, against 79 K for guessing their median. In 11 temperatures of decomposition, many only bounds and none on Cu or Ni, it was off by 264 K (51%; +264 K), or 135 K (26%; +84 K) with graphite, against 66 K. Those figures count as 650 °C the 2 that didn't grow below that, and the 7 that didn't decompose (1 with graphite)."], "members": [{"member": "W(110)", "note": "None up to 923 K in r²SCAN+rVV10, optB88-vdW and RPBE. WBr4 (which is assumed to be as volatile as WCl4) leaves as fast as its vapour pressure in the model allows at 150 °C in rev-vdW-DF2; 200 °C in optB88-vdW. That rate is an upper bound, and the pressure can be several powers of ten off, so any etching, onset or end of growth there is unsure.", "rev-vdW-DF2": 748.0}, {"member": "tetragonal WSi₂(112)", "note": "None up to 923 K in r²SCAN+rVV10 and optB88-vdW. Any metal from the precursor by itself grows at this compound face's rates, though it would soon cover the face, so such growth may be false. WBr4 (which is assumed to be as volatile as WCl4) leaves as fast as its vapour pressure in the model allows at 150 °C in rev-vdW-DF2; 200 °C in optB88-vdW. That rate is an upper bound, and the pressure can be several powers of ten off, so any etching, onset or end of growth there is unsure. Near or below the simulated amounts of Br*, DFT's layers rebuild the face or react, so their saturation is unsure, and a real face may go on reacting.", "rev-vdW-DF2": 923.0, "RPBE": 623.0}]}, {"quantity": "the width of the film's window of self-limited growth up to 400 °C, in K (25 for each temperature in it)", "methods_and_checks": ["Our own mean-field simulations of thermal ALD on one face of the film, every 25 °C from 50 to 650 °C, with rate constants from plane-wave DFT: rev-vdW-DF2's structures and vibrations, and each functional's single points. Doses are 10 Pa of the precursor for 2 s and 100 Pa of each co-reactant for 10 s. optB88-vdW is close kin to rev-vdW-DF2, and RPBE has no dispersion, which can give a molecule a false barrier to landing. The model has only the film's own surface and buries free carbon only where a quantity says so, so it can miss the decomposition that ends a real window. It assumes that by-products never return, so that an uphill cycle can run, that a dose of Si or B limits itself, and that just one layer of a compound film can react in a cycle, and mixes freely. It also assumes that H and a co-reactant's own species don't crowd the precursor's, though in DFT's layers they do. Many windows rest on that, so a note gives rev-vdW-DF2's value with shared crowding where it differs. Each cycle has its own list of steps, whose choice can change a carbon-bearing precursor's growth hundreds of times, and decide whether there is any. A full layer can jam, since a step's products need their whole size in it, which can give a false lack of growth. Growth can be very sensitive to those sizes: making one residue 7% smaller cut one cycle's a hundredfold, and giving fragments that differ only in H their own sizes, in place of one, moved some onsets by over 200 K, in several functionals alike. Growth counts as the film's where it's near its composition, the precursor doesn't go on depositing with its residues, and no one foreign solid stays favoured, with over one atom a nm² of its foreign elements on the face, through all the doses (in unlimited growth, the precursor's) of the last cycle, or of most of the last ones where they swing. One usually is after some dose, so a real film may be impure. Growth doesn't count as self-limited where a longer dose of the precursor, or of a co-reactant with Al or Zn, was found to raise the deposit steeply, to several layers. All four functionals put every checked deposition from a halide, a carbonyl or RuO4 too far uphill, by about half of its enthalpy's mean size, so a lack of growth, or etching, may be false even where they agree. This model missed our pass mark against published processes (70% of each outcome right, and temperatures within 50 K, better than guessing their median and 75% in order). So did an earlier version, whose cases guided its changes. It ran at its own doses, on flat faces, and is fitted to no case, but wasn't built blind to any. Growth counted, self-limited or not, at any temperature that the paper tried, unless one foreign solid stayed favoured. The figures are rev-vdW-DF2's. Its new cases are too few for a pass. Of 6 processes that grew the metal, it grew it in 3, but all of those are just old cases with one more dose. In 6 that grew an oxide or a nitride, it grew no metal, but nothing else either. For 7 precursors, its temperatures of decomposition were a mean 219 K from the published ones (42% of the absolute temperature; +162 K with its sign), or 120 K (23%; +40 K) if their carbon can become graphite, against 85 K for guessing their median. Many of the published ones are only upper bounds, and one is disputed. On the old cases, which are no test of the changes, it grew the metal in 19 of the 24 that did (RPBE in 4, and rev-vdW-DF2 in 2 if every adsorbate crowds every other), and wrongly in 3 of the 11 that didn't. It was off by 78 K (16%; +58 K) in 18 lowest reported temperatures of growth, against 47 K for guessing, and by 267 K (50%; +255 K) in 8 of decomposition, or 126 K (24%; +37 K) with graphite, against 86 K. Temperatures outside 50 to 650 °C count as those ends, and without graphite 9 of the 15 precursors didn't decompose below 650 °C. Most of the processes that grew the metal burn the ligands of Ru, Rh or Ir, and none confirms the model's growth from a chloride, or of a silicide or an aluminide. The model also missed our pass mark on published processes for Co, Cu, Ni, Pt, W and four nitrides, with no silicide or aluminide among them. They were listed beforehand, but the model was then changed after runs on closely related cycles, and a few weren't calculated. In rev-vdW-DF2 it grew the metal in 13 of 15 that did (7 if every adsorbate crowds every other, and 4 in RPBE), though two of those were only a Cu precursor's own decomposition. The count stayed at 13 until more of nitrogen's steps were added, which made it 14, but that came after these results had been seen, so the gain is no test. It grew the metal in just 2 of 12 more that had been set aside as poorer tests. It grew a conducting nitride in 2 of 10 that did, and only from 450 °C. Of 28 that gave an oxide, another nitride or nothing, it wrongly grew the conductor in 11 (4 with that crowding), and nothing in 14. With O₂ or O₃ as the only co-reactant, all 12 processes of Co, Cu, Ni and W really gave oxides, but it gave the metal in 7. It was off by a mean 122 K (23% of the absolute temperature; +89 K with its sign) in 11 lowest reported temperatures of growth, most of all on the nitrides, against 79 K for guessing their median. In 11 temperatures of decomposition, many only bounds and none on Cu or Ni, it was off by 264 K (51%; +264 K), or 135 K (26%; +84 K) with graphite, against 66 K. Those figures count as 650 °C the 2 that didn't grow below that, and the 7 that didn't decompose (1 with graphite)."], "members": [{"member": "W(110)", "note": "With shared crowding, 0 K. At 300 °C rev-vdW-DF2 favours solid WSi2 after SiH4, by 0.72 eV an atom. The model keeps such atoms on top, for another dose to remove, so a real film may be less pure, or that solid. WBr4 (which is assumed to be as volatile as WCl4) leaves as fast as its vapour pressure in the model allows at 150 to 175 °C in rev-vdW-DF2; 75 and 125 °C in r²SCAN+rVV10; 150 to 225 °C in optB88-vdW. That rate is an upper bound, and the pressure can be several powers of ten off, so any etching, onset or end of growth there is unsure. ", "rev-vdW-DF2": 250.0, "r²SCAN+rVV10": 200.0, "optB88-vdW": 275.0, "RPBE": 375.0}, {"member": "tetragonal WSi₂(112)", "note": "With shared crowding, 0 K. Any metal from the precursor by itself grows at this compound face's rates, though it would soon cover the face, so such growth may be false. WBr4 (which is assumed to be as volatile as WCl4) leaves as fast as its vapour pressure in the model allows at 150 °C in rev-vdW-DF2; 200 °C in optB88-vdW. That rate is an upper bound, and the pressure can be several powers of ten off, so any etching, onset or end of growth there is unsure. Whether the film grows up to 400 °C in rev-vdW-DF2 is reversed if a metal atom can join or leave the film with one halogen, as at a kink. In rev-vdW-DF2 at 275 to 400 °C a dose converts or removes nearly all of the main solid in the one layer within reach, so with a deeper reach it might go on. Near or below the simulated amounts of Br* and Si*, DFT's layers rebuild the face or react, so their saturation is unsure, and a real face may go on reacting.", "rev-vdW-DF2": 150.0, "r²SCAN+rVV10": 75.0, "optB88-vdW": 100.0, "RPBE": 0.0}], "agreement": {"margin": 25.0, "all methods but RPBE": {"on_each_member's_sign": {"agree": 2, "disagree": 0}, "on_each_pair's_order": {"agree": 1, "disagree": 0}}, "all methods": {"on_each_member's_sign": {"agree": 1, "disagree": 0, "too_close_to_tell": 1}, "on_each_pair's_order": {"agree": 1, "disagree": 0}}, "r²SCAN+rVV10 against rev-vdW-DF2": {"on_each_member's_sign": {"agree": 2, "disagree": 0}, "on_each_pair's_order": {"agree": 1, "disagree": 0}, "mean_difference": -62.5, "mean_absolute_difference_as_percent_of_the_mean_size": 31.2, "mean_absolute_difference_in_changes_between_members_as_percent_of_their_mean_size": 25.0}, "optB88-vdW against rev-vdW-DF2": {"on_each_member's_sign": {"agree": 2, "disagree": 0}, "on_each_pair's_order": {"agree": 1, "disagree": 0}, "mean_difference": -12.5, "mean_absolute_difference_as_percent_of_the_mean_size": 18.8, "mean_absolute_difference_in_changes_between_members_as_percent_of_their_mean_size": 75.0}, "RPBE against rev-vdW-DF2": {"on_each_member's_sign": {"agree": 1, "disagree": 0, "too_close_to_tell": 1}, "on_each_pair's_order": {"agree": 1, "disagree": 0}, "mean_difference": -12.5, "mean_absolute_difference_as_percent_of_the_mean_size": 68.8, "mean_absolute_difference_in_changes_between_members_as_percent_of_their_mean_size": 275.0}}}]}